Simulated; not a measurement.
{"material": "Fd-3m LaPt₂(100) on R-3m LaCuO₂(01-12)", "family": "metals on semiconductors and insulators", "design": {"substrate": "LaCuO2", "film": "LaPt2", "fit": 1}, "method": "One abrupt interface between two stoichiometric slabs in vacuum, at 0 K, with the film strained to the substrate. Indices are on the axes of each space group's standard setting. Each crystal was relaxed beforehand in r²SCAN+rVV10 in VASP. The learned potential PET-MAD ranked its faces and endings, and with D3 chose the arrangement, and but for magnetic metals and some other magnets set the film's thinning and inner displacements and each slab's far face, which DFT holds as they are. r²SCAN+rVV10 in our DFT code (PAW, 480 eV, dipole correction) relaxed up to 6 Å on each side of the interface, and the same atoms of each slab alone, for up to three pairs of endings. The values are those of the pair with the highest work of separation less the cost of its two cuts, which is the potential's less what the bare slabs gain in DFT. Band edges are those of the unstrained bulk crystals in HSE06, plus any spin–orbit shift from r²SCAN in VASP, lined up by the atoms' potentials in each slab's middle, and followed to the interface along any field there.", "check_against_measurements": {"summary": "The barriers were compared with published measurements on 249 pairs, whatever face was measured and with a pair's two barriers related by its measured gap, and were 0.45 eV off for electrons and 0.53 for holes (root mean square), with the largest misses on wide gaps. Their differences between two substrates under one metal beat predicting none, though for electrons only narrowly without the gaps of over 5 eV, but those between two metals on one substrate didn't: they were 0.44 eV off against 0.38, though 70% of those measured at 0.2 eV or more had the right sign. The works were compared with those of 62 pairs, mostly from liquid drops on ceramics or glass and then raised by 28% (the median by which the solid metals' calculated surface energies exceed their liquids' measured surface tensions), and were 0.76 J/m² too high on average, most of all on nitrides, SiC and diamond, and their differences were worse than predicting none (1.04 against 0.54 J/m²). The dipole is unchecked. Where two metals' barriers were calculated to differ by 0.65 eV or more, the measured difference was typically a third of that, so a ranking of metals is the calculation's, and may not hold in real contacts. The 25 electron barriers that were calculated at 0.6 eV or less, with 1.5 eV or more for holes, were 0.5 eV too low on average. About a fifth of the library was added after this comparison: most of its magnets, ordered alloys and semimetals, every crystal of over 24 atoms, and those with Pr, Nd or a noble gas. Eleven electron barriers with those metals, seven of them Cr's, were then 0.77 eV off, or 0.43 without Cr on BN, which was 2.2 eV too low. Three more were stopped unfinished.", "properties": {"electron barrier": {"bar": "missed, with an error in a change of substrate of 0.63 eV, against a bar of 0.40 and 1.31 for predicting no change", "least_change_taken_as_resolved": "0.65 eV"}, "hole barrier": {"bar": "missed, with an error in a change of substrate of 0.80 eV, against a bar of 0.40 and 1.71 for predicting no change", "least_change_taken_as_resolved": "0.8 eV"}}, "failed": {"a barrier's change between two metals on one substrate": "an error of 0.44 eV, against a bar of 0.40 and 0.38 for predicting no change", "work of separation": "an error in a change of 1.04 J/m², against a bar of 0.45 and 0.54 for predicting no change"}}, "known_limit": "Against measurements of liquid metals on crystals with a gap, this method's works of separation did worse than predicting no change. They are those of ideal, clean faces, and can be many times the measured ones, above all on diamond, SiC and nitrides. Our DFT code often warns that a k-mesh, which is shifted off Γ, lacks the crystal's symmetry. For 107 bulk crystals with that warning, the HSE06 gaps were within 0.1 eV of VASP's. Its effect on the slabs is untested.", "warnings": ["Nothing tests how far the two crystals would react in time, or whether this interface could be grown. Other faces, endings or oxygen contents can give very different values."], "caution": "Some of these results are doubtful; see the notes after them.", "substrate": {"formula": "LaCuO2", "space_group": "R-3m", "lattice_lengths_A": [3.832, 3.832, 16.906], "face": "(01-12)", "cells_in_the_ending": 1, "outer_planes_before_relaxing": "O, LaCu at 0.7 Å, O at 1.3 Å", "on_the_relaxed_bare_face": "each element's outermost atom lies at a depth of 0.0 Å for O, 0.5 Å for La and 0.6 Å for Cu", "hse06_gap_eV": 3.82, "r2scan_rvv10_gap_without_spin_orbit_coupling_eV": 2.72, "spin_orbit_coupling_included": true, "bare_ionisation_energy_eV": 5.32, "bare_electron_affinity_eV": 1.51}, "film": {"formula": "LaPt2", "space_group": "Fd-3m", "lattice_lengths_A": [7.801, 7.801, 7.801], "face": "(100)", "cells_in_the_ending": 1, "outer_planes_before_relaxing": "La, Pt₂ at 1.0 Å, La at 2.0 Å, Pt₂ at 2.9 Å", "on_the_relaxed_bare_face": "each element's outermost atom lies at a depth of 0.0 Å for La and 2.2 Å for Pt", "note": "The lattice lengths are the unstrained crystal's, and the bare levels the strained film's.", "bare_work_function_eV": 2.53}, "fit": "3 cells of LaPt₂(100) on 4 of LaCuO₂(01-12), with [001] along [2-1-10], in 92.8 Å² and 150 atoms; the film is strained by +3.5% and −1.8% in the plane and −0.8% along its normal", "values": {"electron_barrier_eV": 1.22, "hole_barrier_eV": 2.59, "work_of_separation_J_per_m2": 1.43, "shortest_distance_across_A": 2.28, "interface_dipole_eV": -0.2}, "standard_errors": {}, "definitions": {"electron_barrier_eV": "The substrate's conduction edge less the Fermi level.", "hole_barrier_eV": "The Fermi level less the substrate's valence edge.", "work_of_separation_J_per_m2": "The energy to part the interface into two relaxed slabs, with the film still strained.", "shortest_distance_across_A": "The shortest distance between an atom of the substrate and one of the film.", "interface_dipole_eV": "How far joining raises the film's levels against the substrate's, from where a common vacuum level puts them."}, "search": ["the learned potential PET-MAD, with D3's dispersion, relaxed 32 placings of 3 pairs of endings, and has a work of separation of 1.67 J/m² for this one", "LaCuO₂ ends, before relaxing and in one cell of its face, in O, LaCu at 0.7 Å, O at 1.3 Å", "LaPt₂ ends, before relaxing and in one cell of its face, in La, Pt₂ at 1.0 Å, La at 2.0 Å, Pt₂ at 2.9 Å"], "other_endings": ["in the same DFT with LaPt₂ ending in Pt₂, La at 1.0 Å, Pt₂ at 2.0 Å, La at 2.9 Å, which ranks 0.17 J/m² behind: electron barrier 1.29 eV, hole barrier 2.53 eV, dipole +1.24 eV and work of separation 1.31 J/m², with a bare work function of 4.03 eV for LaPt₂ and La–O nearest across (its joined cell's furthest atom, of La, moved 1.58 Å; less sure, for a rearranged joined cell)", "in the same DFT with LaPt₂ ending in Pt, La at 1.0 Å, Pt₂ at 2.0 Å, La at 2.9 Å (the cut goes through a plane of Pt₂, and leaves it partly filled, with Pt), which ranks 0.25 J/m² behind: electron barrier 0.91 eV, hole barrier 2.91 eV, dipole +0.72 eV and work of separation 1.28 J/m², with a bare work function of 3.13 eV for LaPt₂ and Pt–O nearest across (its joined cell's furthest atom, of La, moved 2.59 Å; less sure, for a rearranged joined cell and a rearranged bare slab)"], "bonding": "shortest distance across 2.28 Å (La–O, the film's atom first); contacts within 1.17 times their covalent radii and 0.7 Å of both atoms' shortest: La–O 8.6 per nm² at 2.28–2.51 Å, Pt–Cu 2.2 per nm² at 2.54–2.55 Å, La–Cu 1.1 per nm² at 3.13 Å, Pt–La 3.2 per nm² at 3.15–3.68 Å, La–La 1.1 per nm² at 4.25 Å", "structure": {"cell_A": [[-7.664, 0.0, 0.0], [-3.832, -12.108, 0.0], [0.0, 0.0, 43.2]], "symbols": "O La Cu O O La Cu O O La Cu O O La Cu O O La Cu O O La Cu O O La Cu O O La Cu O O La Cu O O La Cu O O La Cu O O La Cu O O La Cu O O La Cu O O La Cu O O La Cu O O La Cu O O La Cu O O La Cu O O La Cu O O La Cu O O La Cu O O La Cu O O La Cu O Pt Pt La Pt Pt La Pt Pt La Pt Pt La Pt Pt La Pt Pt La Pt Pt La Pt Pt La Pt Pt La Pt Pt La Pt Pt La Pt Pt La Pt Pt La Pt Pt La Pt Pt La Pt Pt La Pt Pt La Pt Pt La", "substrate_atoms": 96, "positions_from_the_learned_potential_A": [[-7.66, -1.4, 7.4], [-5.74, -0.2, 7.89], [-7.66, -3.09, 7.98], [-3.83, -4.81, 8.48], [-5.74, -0.2, 10.24], [-7.66, -4.87, 10.88], [-5.74, -1.87, 10.91], [-5.75, -3.55, 11.55], [-7.66, -4.99, 13.32], [-5.75, -3.64, 13.97], [-7.66, -0.61, 13.97], [-3.83, -2.29, 14.63], [-5.75, -3.78, 16.4], [-7.66, -2.43, 17.06], [-5.75, -5.45, 17.06], [-5.75, -1.07, 17.72], [-7.75, -2.5, 19.48], [-5.82, -1.08, 20.13], [-7.66, -4.2, 20.12], [-3.74, -5.8, 20.95], [-6.43, -2.0, 22.28], [-7.37, -6.53, 23.17], [-7.61, -3.44, 22.47], [-6.54, -4.58, 24.13], [-3.83, -1.4, 7.4], [-1.91, -0.2, 7.89], [-3.83, -3.09, 7.98], [-7.66, -4.81, 8.48], [-1.91, -0.2, 10.24], [-3.83, -4.87, 10.88], [-1.91, -1.87, 10.91], [-1.92, -3.55, 11.55], [-3.83, -4.99, 13.32], [-1.92, -3.64, 13.97], [-3.83, -0.61, 13.97], [-7.66, -2.29, 14.63], [-1.92, -3.78, 16.4], [-3.83, -2.43, 17.06], [-1.92, -5.45, 17.06], [-1.92, -1.07, 17.72], [-3.85, -2.45, 19.58], [-1.99, -1.02, 20.1], [-3.76, -4.08, 20.36], [-7.53, -5.87, 20.88], [-2.32, -1.04, 22.7], [-3.39, -5.97, 23.31], [-2.23, -2.82, 22.87], [-1.51, -4.48, 23.13], [-7.66, -7.46, 7.4], [-5.74, -6.26, 7.89], [-7.66, -9.14, 7.98], [-3.83, -10.87, 8.48], [-5.74, -6.25, 10.24], [-7.66, -10.93, 10.88], [-5.74, -7.92, 10.91], [-5.75, -9.6, 11.55], [-7.66, -11.04, 13.32], [-5.75, -9.69, 13.97], [-7.66, -6.67, 13.97], [-3.83, -8.34, 14.63], [-5.75, -9.83, 16.4], [-7.66, -8.48, 17.06], [-5.75, -11.51, 17.06], [-5.75, -7.13, 17.72], [-7.59, -8.42, 19.44], [-5.64, -7.05, 20.0], [-7.32, -9.98, 20.36], [-3.9, -11.86, 20.91], [-5.2, -7.45, 23.31], [-7.4, -11.19, 23.11], [-5.58, -9.07, 22.09], [-5.2, -10.43, 23.53], [-3.83, -7.46, 7.4], [-9.58, -6.26, 7.89], [-3.83, -9.14, 7.98], [-7.66, -10.87, 8.48], [-9.57, -6.25, 10.24], [-3.83, -10.93, 10.88], [-9.58, -7.92, 10.91], [-9.58, -9.6, 11.55], [-3.83, -11.04, 13.32], [-9.58, -9.69, 13.97], [-3.83, -6.67, 13.97], [-7.66, -8.34, 14.63], [-9.58, -9.83, 16.4], [-3.83, -8.48, 17.06], [-9.58, -11.51, 17.06], [-9.58, -7.13, 17.72], [-3.78, -8.52, 19.51], [-9.51, -7.22, 20.14], [-4.06, -10.14, 20.31], [-7.78, -11.72, 20.82], [-9.49, -7.53, 22.63], [-0.1, -0.22, 23.31], [-9.17, -8.6, 24.28], [-5.3, -0.22, 24.19], [-7.56, -11.17, 35.8], [-5.46, -1.03, 35.79], [-2.67, -2.05, 35.49], [-7.46, -9.12, 34.0], [-5.55, -11.16, 34.0], [-4.6, -0.04, 33.16], [-3.63, -3.07, 32.13], [-1.73, -1.06, 32.13], [-6.51, -10.14, 31.18], [-3.58, -1.03, 30.22], [-9.32, -11.1, 30.26], [-4.36, -11.84, 29.12], [-7.43, -11.12, 28.28], [-5.64, -1.05, 28.44], [-2.74, -1.86, 27.41], [-7.48, -9.12, 26.12], [-5.37, -11.35, 26.46], [-5.12, -2.66, 24.06], [-7.56, -3.1, 35.8], [-1.63, -5.07, 35.79], [-6.51, -6.08, 35.49], [-7.46, -1.05, 34.0], [-5.55, -3.09, 34.0], [-8.43, -4.08, 33.16], [-7.46, -7.1, 32.13], [-5.56, -5.09, 32.13], [-6.51, -2.06, 31.18], [-7.5, -5.13, 30.25], [-1.74, -3.09, 30.21], [-4.53, -4.17, 29.34], [-7.46, -3.15, 28.39], [-1.68, -5.16, 28.29], [-6.38, -6.18, 27.22], [-7.59, -1.38, 26.31], [-5.33, -3.14, 26.76], [-8.46, -3.99, 25.42], [-3.72, -7.13, 35.8], [-5.46, -9.1, 35.79], [-10.34, -10.12, 35.49], [-3.63, -5.08, 34.0], [-9.38, -7.13, 34.0], [-4.6, -8.11, 33.16], [-3.63, -11.14, 32.13], [-9.39, -9.13, 32.13], [-2.68, -6.1, 31.18], [-3.71, -9.08, 30.22], [-5.61, -7.09, 30.13], [-8.71, -8.35, 28.93], [-3.65, -7.1, 28.16], [-5.64, -9.04, 28.17], [-9.5, -11.27, 26.21], [-3.53, -5.0, 26.27], [-9.24, -6.96, 26.22], [-4.69, -8.88, 25.16]], "relaxed_positions_A": [[-7.66, -1.4, 7.4], [-5.74, -0.2, 7.89], [-7.66, -3.09, 7.98], [-3.83, -4.81, 8.48], [-5.74, -0.2, 10.24], [-7.66, -4.87, 10.88], [-5.74, -1.87, 10.91], [-5.75, -3.55, 11.55], [-7.66, -4.99, 13.32], [-5.75, -3.64, 13.97], [-7.66, -0.61, 13.97], [-3.83, -2.29, 14.63], [-5.75, -3.78, 16.4], [-7.66, -2.43, 17.06], [-5.75, -5.45, 17.06], [-5.75, -1.07, 17.72], [-7.76, -2.56, 19.46], [-5.8, -1.07, 20.15], [-7.68, -4.24, 20.14], [-3.75, -5.84, 21.03], [-6.35, -2.07, 22.26], [-7.31, -6.63, 23.21], [-7.47, -3.56, 22.49], [-6.37, -4.62, 23.98], [-3.83, -1.4, 7.4], [-1.91, -0.2, 7.89], [-3.83, -3.09, 7.98], [-7.66, -4.81, 8.48], [-1.91, -0.2, 10.24], [-3.83, -4.87, 10.88], [-1.91, -1.87, 10.91], [-1.92, -3.55, 11.55], [-3.83, -4.99, 13.32], [-1.92, -3.64, 13.97], [-3.83, -0.61, 13.97], [-7.66, -2.29, 14.63], [-1.92, -3.78, 16.4], [-3.83, -2.43, 17.06], [-1.92, -5.45, 17.06], [-1.92, -1.07, 17.72], [-3.85, -2.53, 19.58], [-2.01, -1.04, 20.14], [-3.76, -4.15, 20.36], [-7.56, -5.91, 20.89], [-2.35, -1.14, 22.68], [-3.35, -6.03, 23.39], [-2.07, -2.91, 22.86], [-1.41, -4.57, 23.19], [-7.66, -7.46, 7.4], [-5.74, -6.26, 7.89], [-7.66, -9.14, 7.98], [-3.83, -10.87, 8.48], [-5.74, -6.25, 10.24], [-7.66, -10.93, 10.88], [-5.74, -7.92, 10.91], [-5.75, -9.6, 11.55], [-7.66, -11.04, 13.32], [-5.75, -9.69, 13.97], [-7.66, -6.67, 13.97], [-3.83, -8.34, 14.63], [-5.75, -9.83, 16.4], [-7.66, -8.48, 17.06], [-5.75, -11.51, 17.06], [-5.75, -7.13, 17.72], [-7.65, -8.53, 19.4], [-5.66, -7.11, 20.01], [-6.85, -9.85, 20.59], [-3.89, -11.92, 20.95], [-5.12, -7.53, 23.63], [-7.33, -11.22, 23.06], [-5.47, -9.02, 22.32], [-5.12, -10.51, 23.7], [-3.83, -7.46, 7.4], [-9.58, -6.26, 7.89], [-3.83, -9.14, 7.98], [-7.66, -10.87, 8.48], [-9.57, -6.25, 10.24], [-3.83, -10.93, 10.88], [-9.58, -7.92, 10.91], [-9.58, -9.6, 11.55], [-3.83, -11.04, 13.32], [-9.58, -9.69, 13.97], [-3.83, -6.67, 13.97], [-7.66, -8.34, 14.63], [-9.58, -9.83, 16.4], [-3.83, -8.48, 17.06], [-9.58, -11.51, 17.06], [-9.58, -7.13, 17.72], [-3.79, -8.58, 19.49], [-9.5, -7.36, 20.2], [-4.18, -10.17, 20.37], [-7.77, -11.73, 20.78], [-9.46, -7.62, 22.68], [-0.05, -0.31, 23.32], [-9.16, -8.66, 24.37], [-5.27, -0.25, 24.15], [-7.55, -11.22, 35.87], [-5.45, -1.09, 35.86], [-2.67, -2.1, 35.56], [-7.46, -9.17, 34.07], [-5.54, -11.22, 34.08], [-4.59, -0.1, 33.23], [-3.62, -3.12, 32.21], [-1.72, -1.11, 32.2], [-6.5, -10.19, 31.25], [-3.58, -1.1, 30.3], [-9.32, -11.16, 30.32], [-4.37, -11.89, 29.16], [-7.43, -11.17, 28.38], [-5.62, -1.12, 28.5], [-2.7, -1.97, 27.5], [-7.49, -9.14, 26.25], [-5.47, -11.48, 26.51], [-4.98, -2.67, 24.03], [-7.55, -3.15, 35.87], [-1.62, -5.12, 35.86], [-6.5, -6.14, 35.56], [-7.46, -1.1, 34.07], [-5.54, -3.15, 34.08], [-8.42, -4.13, 33.23], [-7.45, -7.16, 32.21], [-5.55, -5.15, 32.2], [-6.5, -2.12, 31.25], [-7.5, -5.19, 30.32], [-1.71, -3.13, 30.3], [-4.55, -4.22, 29.39], [-7.44, -3.22, 28.46], [-1.67, -5.2, 28.39], [-6.35, -6.24, 27.33], [-7.57, -1.42, 26.4], [-5.36, -3.19, 26.74], [-8.32, -4.07, 25.46], [-3.72, -7.19, 35.87], [-5.45, -9.16, 35.86], [-10.33, -10.17, 35.56], [-3.63, -5.14, 34.07], [-9.37, -7.18, 34.08], [-4.59, -8.17, 33.23], [-3.62, -11.19, 32.21], [-9.38, -9.18, 32.2], [-2.67, -6.15, 31.25], [-3.68, -9.14, 30.27], [-5.56, -7.12, 30.24], [-8.7, -8.39, 28.99], [-3.66, -7.12, 28.2], [-5.64, -9.08, 28.3], [-9.38, -11.42, 26.22], [-3.47, -4.98, 26.36], [-9.17, -6.93, 26.23], [-4.61, -8.98, 25.38]], "largest_force_eV_per_A": 0.073}, "notes_on_the_results": {"warnings": ["The joined cell has rearranged, moving an atom of Cu in LaCuO₂ by 2.0 Å and an atom of La in LaPt₂ by 3.0 Å, and another search could end elsewhere.", "The crystals have begun to react or mix, and the values include that. These atoms have lost at least half of their shortest bonds to their own crystal, and are bonded to the other: 1 Cu of LaCuO₂ (from O to Pt) and 1 O of LaCuO₂ (from Cu to La).", "Alone, the slab of LaPt₂ has rearranged, moving an atom of La by 4.2 Å. Its bare levels are that slab's, and the work is measured against it."]}, "run_times": ["structure search with the learned potential PET-MAD and D3 (150 atoms): 574 s on 16 vCPUs (AMD EPYC).", "r²SCAN+rVV10 potentials and edges of a bulk crystal in our DFT code (4 atoms): 9 s on 16 vCPUs (Intel Xeon).", "HSE06 band edges of a bulk crystal in our DFT code (4 atoms): 7 s on 16 vCPUs (AMD EPYC).", "r²SCAN+rVV10 relaxation of a slab in our DFT code, 7 runs (54 to 150 atoms): 92 to 859 s each on 16 vCPUs (AMD EPYC).", "r²SCAN+rVV10 single point of a slab in our DFT code, 3 runs (150 atoms): 223 to 445 s each on 60 vCPUs (AMD EPYC, Intel Xeon).", "r²SCAN+rVV10 single point of a slab in our DFT code, 4 runs (54 to 96 atoms): 70 to 150 s each on 16 vCPUs (AMD EPYC, Intel Xeon)."]}